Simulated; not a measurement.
{"material": "P6₃/mmc BN(0001) on P6₃mc KSnAs(10-10)", "family": "junctions of semiconductors and insulators", "design": {"substrate": "KSnAs", "film": "BN", "fit": 1}, "method": "One abrupt interface between two stoichiometric slabs in vacuum, at 0 K, with the film strained to the substrate. Indices are on the axes of each space group's standard setting. Each crystal was relaxed beforehand in r²SCAN+rVV10 in VASP. The learned potential PET-MAD ranked its faces and endings, and with D3 chose the arrangement, and but for magnetic metals and some other magnets set the film's thinning and inner displacements and each slab's far face, which DFT holds as they are. r²SCAN+rVV10 in our DFT code (PAW, 480 eV, dipole correction) relaxed up to 6 Å on each side of the interface, and the same atoms of each slab alone, for up to three pairs of endings. The values are those of the pair with the highest work of separation less the cost of its two cuts, which is the potential's less what the bare slabs gain in DFT. Band edges are those of the unstrained bulk crystals in HSE06, plus any spin–orbit shift from r²SCAN in VASP, lined up by the atoms' potentials in each slab's middle, and followed to the interface along any field there.", "check_against_measurements": {"summary": "The valence offsets were compared with published measurements on 103 pairs, whatever face was measured, and the conduction offsets on 40, many of them derived from measured gaps. They were 0.91 and 0.93 eV off (root mean square). Half of the valence offsets were within 0.38 eV, but 19 missed by over 1 eV, and the worst by 3.9 eV. Sorted afterwards, those with a face that is said to be made neutral by a partly filled plane, or with a warning of a field, did no better than predicting no change, and those with a gap of over 6 eV were about 1.2 eV off. The work and the dipole are unchecked. About a fifth of the library was added after this comparison: most of its magnets, ordered alloys and semimetals, every crystal of over 24 atoms, and those with Pr, Nd or a noble gas.", "properties": {"valence offset": {"bar": "missed, with a mean error in a change of 0.92 eV, against a bar of 0.35 and 1.76 for predicting no change", "least_change_taken_as_resolved": "0.95 eV"}, "conduction offset": {"bar": "missed, with a mean error in a change of 0.70 eV, against a bar of 0.35 and 1.42 for predicting no change", "least_change_taken_as_resolved": "0.95 eV"}}}, "warnings": ["Nothing tests how far the two crystals would react in time, or whether this interface could be grown. Other faces, endings or oxygen contents can give very different values."], "caution": "Some of these results are doubtful; see the notes after them.", "substrate": {"formula": "KSnAs", "space_group": "P6_3mc", "lattice_lengths_A": [4.12, 4.12, 12.69], "face": "(10-10)", "cells_in_the_ending": 1, "outer_planes_before_relaxing": "Sn, KAs at 1.2 Å, KAs at 2.4 Å (the cut goes through a plane of Sn₂, and leaves it partly filled, with Sn)", "on_the_relaxed_bare_face": "each element's outermost atom lies at a depth of 0.0 Å for Sn, 0.0 Å for K and 0.3 Å for As", "hse06_gap_eV": 0.86, "r2scan_rvv10_gap_without_spin_orbit_coupling_eV": 0.72, "spin_orbit_coupling_included": true, "bare_ionisation_energy_eV": 3.0, "bare_electron_affinity_eV": 2.14}, "film": {"formula": "BN", "space_group": "P6_3/mmc", "lattice_lengths_A": [2.502, 2.502, 6.471], "face": "(0001)", "cells_in_the_ending": 1, "outer_planes_before_relaxing": "BN, BN at 3.2 Å", "on_the_relaxed_bare_face": "each element's outermost atom lies at a depth of 0.0 Å for B and 0.0 Å for N", "note": "The lattice lengths are the unstrained crystal's, and the bare levels the strained film's.", "hse06_gap_eV": 5.52, "r2scan_rvv10_gap_without_spin_orbit_coupling_eV": 4.72, "spin_orbit_coupling_included": false, "bare_ionisation_energy_eV": 6.36, "bare_electron_affinity_eV": 0.84}, "fit": "10 cells of BN(0001) on 1 of KSnAs(10-10), with [1-100] along [1-210], in 52.3 Å² and 162 atoms; the film is strained by +1.4% and −5.0% in the plane and −0.5% along its normal", "values": {"valence_offset_eV": -3.74, "conduction_offset_eV": 0.91, "work_of_separation_J_per_m2": 0.26, "shortest_distance_across_A": 3.13, "interface_dipole_eV": -0.38, "alignment": "straddling (type I), with the lower conduction edge in KSnAs and the higher valence edge in KSnAs"}, "standard_errors": {}, "definitions": {"valence_offset_eV": "The film's valence edge less the substrate's.", "conduction_offset_eV": "The film's conduction edge less the substrate's.", "work_of_separation_J_per_m2": "The energy to part the interface into two relaxed slabs, with the film still strained.", "shortest_distance_across_A": "The shortest distance between an atom of the substrate and one of the film.", "interface_dipole_eV": "How far joining raises the film's levels against the substrate's, from where a common vacuum level puts them."}, "search": ["the learned potential PET-MAD, with D3's dispersion, relaxed 32 placings, and has a work of separation of 0.27 J/m² for this one", "KSnAs ends, before relaxing and in one cell of its face, in Sn, KAs at 1.2 Å, KAs at 2.4 Å (the cut goes through a plane of Sn₂, and leaves it partly filled, with Sn)", "BN ends, before relaxing and in one cell of its face, in BN, BN at 3.2 Å"], "other_endings": [], "bonding": "shortest distance across 3.13 Å (N–K, the film's atom first); contacts within 1.17 times their covalent radii and 0.7 Å of both atoms' shortest: N–K 1.9 per nm² at 3.13 Å, B–K 3.8 per nm² at 3.29–3.34 Å", "structure": {"cell_A": [[4.12, 0.0, 0.0], [0.0, 12.69, 0.0], [0.0, 0.0, 56.0]], "symbols": "Sn K As K As Sn Sn K As K As Sn Sn K As K As Sn Sn K As K As Sn Sn K As K As Sn Sn K As K As Sn Sn K As K As Sn B N B N B N B N B N B N B N B N B N B N B N B N B N B N B N B N B N B N B N B N B N B N B N B N B N B N B N B N B N B N B N B N B N B N B N B N B N B N B N B N B N B N B N B N B N B N B N B N B N B N B N B N B N B N B N B N B N B N B N B N", "substrate_atoms": 42, "positions_from_the_learned_potential_A": [[2.03, 10.26, 6.59], [4.11, 0.61, 6.63], [4.09, 8.61, 6.93], [2.04, 6.09, 7.77], [2.05, 2.59, 8.01], [0.01, 9.98, 9.33], [4.11, 3.63, 9.33], [2.06, 0.16, 10.31], [2.07, 8.62, 10.5], [0.0, 6.35, 11.69], [0.0, 2.27, 11.69], [2.06, 9.93, 12.88], [2.06, 3.59, 12.88], [4.12, 0.0, 14.07], [4.12, 8.61, 14.07], [2.06, 6.35, 15.26], [2.06, 2.27, 15.26], [0.0, 9.93, 16.45], [0.0, 3.59, 16.45], [2.06, 0.0, 17.64], [2.06, 8.61, 17.64], [0.0, 6.35, 18.83], [0.0, 2.27, 18.83], [2.06, 9.93, 20.01], [2.06, 3.59, 20.01], [4.12, 0.0, 21.2], [4.12, 8.61, 21.2], [2.06, 6.35, 22.39], [2.06, 2.27, 22.39], [0.0, 9.93, 23.58], [0.0, 3.59, 23.58], [2.06, 0.0, 24.77], [2.06, 8.61, 24.77], [4.12, 6.58, 26.28], [4.12, 2.22, 25.9], [2.06, 10.03, 27.14], [2.05, 3.63, 26.98], [0.07, 12.49, 28.88], [4.12, 9.05, 28.51], [2.04, 7.22, 30.1], [2.14, 2.41, 29.44], [0.08, 4.09, 29.61], [0.87, 8.62, 49.41], [0.21, 9.89, 49.41], [0.12, 9.89, 46.09], [0.79, 8.62, 46.09], [0.84, 8.63, 42.79], [0.17, 9.9, 42.79], [0.17, 9.91, 39.57], [0.83, 8.64, 39.57], [0.87, 8.63, 36.26], [0.2, 9.89, 36.24], [0.17, 9.86, 32.89], [0.83, 8.58, 32.92], [0.87, 11.16, 49.41], [0.21, 12.43, 49.41], [0.12, 12.43, 46.09], [0.79, 11.16, 46.09], [0.84, 11.17, 42.79], [0.17, 12.44, 42.79], [0.17, 12.44, 39.57], [0.83, 11.17, 39.57], [0.87, 11.16, 36.25], [0.2, 12.43, 36.25], [0.16, 12.4, 32.87], [0.83, 11.12, 32.85], [2.93, 9.89, 49.41], [2.27, 11.16, 49.41], [2.18, 11.16, 46.09], [2.85, 9.89, 46.09], [2.9, 9.9, 42.79], [2.23, 11.17, 42.79], [2.23, 11.18, 39.57], [2.89, 9.91, 39.57], [2.93, 9.9, 36.25], [2.26, 11.16, 36.24], [2.22, 11.13, 32.87], [2.89, 9.85, 32.91], [0.87, 1.01, 49.41], [0.21, 2.28, 49.41], [0.12, 2.28, 46.09], [0.79, 1.01, 46.09], [0.84, 1.02, 42.79], [0.17, 2.29, 42.79], [0.17, 2.29, 39.57], [0.83, 1.02, 39.57], [0.87, 1.01, 36.27], [0.2, 2.28, 36.28], [0.16, 2.24, 32.97], [0.83, 0.97, 32.9], [2.93, 12.43, 49.41], [2.27, 1.01, 49.41], [2.18, 1.01, 46.09], [2.85, 12.43, 46.09], [2.9, 12.44, 42.79], [2.23, 1.02, 42.79], [2.23, 1.02, 39.57], [2.89, 12.44, 39.57], [2.93, 12.43, 36.25], [2.26, 1.01, 36.26], [2.22, 0.98, 32.91], [2.89, 12.4, 32.85], [0.87, 3.55, 49.41], [0.21, 4.82, 49.41], [0.12, 4.81, 46.09], [0.79, 3.55, 46.09], [0.84, 3.56, 42.79], [0.17, 4.83, 42.79], [0.17, 4.83, 39.57], [0.83, 3.56, 39.57], [0.87, 3.55, 36.3], [0.2, 4.82, 36.3], [0.16, 4.77, 33.03], [0.83, 3.51, 33.01], [2.93, 2.28, 49.41], [2.27, 3.55, 49.41], [2.18, 3.55, 46.09], [2.85, 2.28, 46.09], [2.9, 2.29, 42.79], [2.23, 3.56, 42.79], [2.23, 3.56, 39.57], [2.89, 2.29, 39.57], [2.93, 2.28, 36.29], [2.26, 3.55, 36.3], [2.22, 3.5, 33.02], [2.89, 2.24, 32.99], [0.87, 6.08, 49.41], [0.21, 7.35, 49.41], [0.12, 7.35, 46.09], [0.79, 6.08, 46.09], [0.84, 6.1, 42.79], [0.17, 7.36, 42.79], [0.17, 7.37, 39.57], [0.83, 6.1, 39.57], [0.87, 6.09, 36.3], [0.2, 7.36, 36.28], [0.17, 7.32, 33.01], [0.83, 6.05, 33.02], [2.93, 4.82, 49.41], [2.27, 6.08, 49.41], [2.18, 6.08, 46.09], [2.85, 4.81, 46.09], [2.9, 4.83, 42.79], [2.23, 6.1, 42.79], [2.23, 6.1, 39.57], [2.89, 4.83, 39.57], [2.93, 4.82, 36.3], [2.26, 6.09, 36.29], [2.23, 6.04, 33.06], [2.89, 4.78, 33.06], [2.93, 7.35, 49.41], [2.27, 8.62, 49.41], [2.18, 8.62, 46.09], [2.85, 7.35, 46.09], [2.9, 7.36, 42.79], [2.23, 8.63, 42.79], [2.23, 8.64, 39.57], [2.89, 7.37, 39.57], [2.93, 7.36, 36.28], [2.26, 8.62, 36.26], [2.23, 8.59, 32.97], [2.89, 7.32, 33.02]], "relaxed_positions_A": [[2.03, 10.26, 6.59], [4.11, 0.61, 6.63], [4.09, 8.61, 6.93], [2.04, 6.09, 7.77], [2.05, 2.59, 8.01], [0.01, 9.98, 9.33], [4.11, 3.63, 9.33], [2.06, 0.16, 10.31], [2.07, 8.62, 10.5], [0.0, 6.35, 11.69], [0.0, 2.27, 11.69], [2.06, 9.93, 12.88], [2.06, 3.59, 12.88], [4.12, 0.0, 14.07], [4.12, 8.61, 14.07], [2.06, 6.35, 15.26], [2.06, 2.27, 15.26], [0.0, 9.93, 16.45], [0.0, 3.59, 16.45], [2.06, 0.0, 17.64], [2.06, 8.61, 17.64], [0.0, 6.35, 18.83], [0.0, 2.27, 18.83], [2.06, 9.93, 20.01], [2.06, 3.59, 20.01], [4.12, 0.0, 21.2], [4.12, 8.61, 21.2], [2.06, 6.35, 22.39], [2.06, 2.27, 22.39], [0.0, 9.93, 23.58], [0.0, 3.59, 23.58], [2.06, 0.0, 24.77], [2.06, 8.61, 24.77], [4.12, 6.6, 26.26], [4.12, 2.22, 25.94], [2.05, 10.03, 27.13], [2.07, 3.64, 27.01], [0.02, 12.58, 28.62], [4.11, 9.11, 28.55], [2.03, 7.15, 29.95], [2.09, 2.37, 29.5], [0.03, 4.08, 29.65], [0.8, 8.61, 49.37], [0.14, 9.87, 49.37], [0.05, 9.87, 46.05], [0.72, 8.6, 46.05], [0.76, 8.62, 42.75], [0.1, 9.88, 42.75], [0.09, 9.89, 39.53], [0.76, 8.62, 39.53], [0.88, 8.62, 36.26], [0.22, 9.89, 36.25], [0.16, 9.86, 32.91], [0.82, 8.58, 32.94], [0.8, 11.14, 49.37], [0.14, 12.41, 49.37], [0.05, 12.41, 46.05], [0.72, 11.14, 46.05], [0.76, 11.15, 42.75], [0.1, 12.42, 42.75], [0.09, 12.43, 39.53], [0.76, 11.16, 39.53], [0.88, 11.15, 36.24], [0.22, 12.42, 36.25], [0.16, 12.39, 32.93], [0.82, 11.12, 32.9], [2.86, 9.87, 49.37], [2.2, 11.14, 49.37], [2.11, 11.14, 46.05], [2.78, 9.87, 46.05], [2.82, 9.89, 42.75], [2.16, 11.15, 42.75], [2.15, 11.16, 39.53], [2.82, 9.89, 39.53], [2.94, 9.89, 36.25], [2.28, 11.16, 36.24], [2.22, 11.13, 32.91], [2.88, 9.85, 32.93], [0.8, 0.99, 49.37], [0.14, 2.26, 49.37], [0.05, 2.26, 46.05], [0.72, 0.99, 46.05], [0.76, 1.0, 42.75], [0.1, 2.27, 42.75], [0.09, 2.27, 39.53], [0.76, 1.01, 39.53], [0.88, 1.0, 36.27], [0.22, 2.27, 36.28], [0.15, 2.24, 33.03], [0.82, 0.97, 32.98], [2.86, 12.41, 49.37], [2.2, 0.99, 49.37], [2.11, 0.99, 46.05], [2.78, 12.41, 46.05], [2.82, 12.42, 42.75], [2.16, 1.0, 42.75], [2.15, 1.01, 39.53], [2.82, 12.43, 39.53], [2.94, 12.42, 36.25], [2.28, 1.0, 36.27], [2.22, 0.97, 32.97], [2.88, 12.39, 32.92], [0.8, 3.53, 49.37], [0.14, 4.8, 49.37], [0.05, 4.8, 46.05], [0.72, 3.53, 46.05], [0.76, 3.54, 42.75], [0.1, 4.81, 42.75], [0.09, 4.81, 39.53], [0.76, 3.54, 39.53], [0.88, 3.54, 36.29], [0.22, 4.81, 36.29], [0.16, 4.77, 33.06], [0.82, 3.51, 33.07], [2.86, 2.26, 49.37], [2.2, 3.53, 49.37], [2.11, 3.53, 46.05], [2.78, 2.26, 46.05], [2.82, 2.27, 42.75], [2.16, 3.54, 42.75], [2.15, 3.54, 39.53], [2.82, 2.27, 39.53], [2.95, 2.27, 36.28], [2.28, 3.54, 36.29], [2.21, 3.5, 33.06], [2.88, 2.24, 33.06], [0.8, 6.07, 49.37], [0.14, 7.34, 49.37], [0.05, 7.33, 46.05], [0.72, 6.07, 46.05], [0.76, 6.08, 42.75], [0.1, 7.35, 42.75], [0.09, 7.35, 39.53], [0.76, 6.08, 39.53], [0.88, 6.08, 36.28], [0.21, 7.35, 36.27], [0.16, 7.32, 32.99], [0.82, 6.05, 33.03], [2.86, 4.8, 49.37], [2.2, 6.07, 49.37], [2.11, 6.07, 46.05], [2.78, 4.8, 46.05], [2.82, 4.81, 42.75], [2.16, 6.08, 42.75], [2.15, 6.08, 39.53], [2.82, 4.81, 39.53], [2.94, 4.81, 36.29], [2.28, 6.08, 36.28], [2.22, 6.04, 33.05], [2.88, 4.78, 33.08], [2.86, 7.34, 49.37], [2.2, 8.61, 49.37], [2.11, 8.6, 46.05], [2.78, 7.33, 46.05], [2.82, 7.35, 42.75], [2.16, 8.62, 42.75], [2.15, 8.62, 39.53], [2.82, 7.35, 39.53], [2.94, 7.35, 36.27], [2.27, 8.62, 36.25], [2.22, 8.59, 32.96], [2.88, 7.31, 32.97]], "largest_force_eV_per_A": 0.072}, "notes_on_the_results": {"warnings": ["Alone, the slab of KSnAs has states deep in its gap, as a face that isn't fully reconstructed does. Its bare levels, the dipole and the work may therefore be far from a real surface's, and so may the line-up where the crystals hardly bond.", "The joined cell has next to no gap in r²SCAN, so the offsets depend on how the states there are filled."]}, "run_times": ["structure search with the learned potential PET-MAD and D3 (162 atoms): 793 s on 16 vCPUs (AMD EPYC).", "r²SCAN+rVV10 potentials and edges of a bulk crystal in our DFT code, 2 runs (4 to 6 atoms): 3 to 12 s each on 16 vCPUs (AMD EPYC, Intel Xeon).", "HSE06 band edges of a bulk crystal in our DFT code, 2 runs (4 to 6 atoms): 4 to 14 s each on 16 vCPUs (AMD EPYC).", "r²SCAN+rVV10 relaxation of a slab in our DFT code, 3 runs (42 to 162 atoms): 50 to 337 s each on 16 vCPUs (Intel Xeon).", "r²SCAN+rVV10 single point of a slab in our DFT code, 3 runs (42 to 162 atoms): 37 to 151 s each on 16 vCPUs (Intel Xeon)."]}